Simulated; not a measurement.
{"formula": "Ca2Bi2O7", "space_group": "Imma", "property": "band gap", "method": {"name": "HSE06, without phonons or spin–orbit coupling, but for the values that name the coupling", "program": "dft", "known_error": "In our tests on 150 semiconductors to which it gave 1 to 4 eV, HSE06 missed the measured gap by 0.3 eV on average, and was up to about 1 eV too narrow in ionic ones."}, "notes": ["The change that spin–orbit coupling makes to the gap is from HSE06 made self-consistent with it.", "Coordinates of k are in the reciprocal axes of the conventional cell."], "structure": {"cell": {"a": 7.655, "b": 10.629, "c": 7.643}, "sites": [["Ca", "4a", 0, 0, 0], ["Ca", "4c", 0.25, 0.25, 0.25], ["Bi", "4b", 0, 0, 0.5], ["Bi", "4d", 0.25, 0.25, 0.75], ["O", "4e", 0, 0.25, 0.8531], ["O", "8h", 0, 0.0971, 0.2641], ["O", "16j", 0.2177, 0.1182, 0.5525]], "relaxed_in": "r²SCAN", "starting_structure": "a guess, made by putting other elements into another crystal's structure, and relaxing or resizing it with learned potentials"}, "values": {"band_gap_eV": 1.9, "gap_type": "direct", "valence_top_at": "Γ", "conduction_bottom_at": "Γ", "least_direct_gap_eV": 1.9, "band_gap_with_spin_orbit_eV": 1.92, "least_direct_gap_with_spin_orbit_eV": 1.92}, "ground_state": {"method": "r²SCAN", "program": "dft", "energy_above_hull_meV_per_atom": 0, "band_gap_eV": 1.0, "band_gap_with_spin_orbit_eV": 1.04, "magnetic_order": "none"}, "notes_on_the_results": {"notes": ["The valence bands are as high at a point near k = (0, 0, 0.33), to within 0.01 eV."]}, "run_times": {"this_property": ["HSE06 single point with band energies, 2 runs (22 atoms, bands at 1 k-point): 26 s (16 k-points) and 11 min (48 k-points) on 16 vCPUs (AMD EPYC).", "HSE06+SOC single point with band energies (22 atoms, 16 k-points, bands at 1 k-point): 2.0 min on 32 vCPUs (AMD EPYC).", "Together these used 4.0 vCPU-hours."]}}